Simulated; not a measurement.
{"series": "Ordered monolayers: R = 1H,1H,2H,2H-perfluorohexyl; hydroxylated α-Al₂O₃(0001), with 15.3 bridging OH per nm²; 2.56 molecules per nm²", "what_changes": "the head", "about": "These values are gathered from the members' own records, and the series may have further members that aren't given here. A pair of members is compared in the methods that have both. The methods disagree on it if two put it in opposite orders, each by more than any stated margin, and it's otherwise too close to tell if one is within that margin. Signs are counted likewise. A percentage is null where the mean size is within the margin. Agreement between methods doesn't show that they're right.", "quantities": [{"quantity": "the energy of the equation, per molecule, in eV", "methods_and_checks": ["Plane-wave PAW DFT in VASP 6.6.1, at 0 K with no vibrations. rev-vdW-DF2 relaxed the structures, and r²SCAN+rVV10, optB88-vdW and BEEF-vdW are single points on those. These calculations missed our marks against measured monolayers, as their changes of work function are off by 69 to 87%, mostly too negative, and their energies are unchecked. A second, harder search of 55 random layers found a packing over 0.1 eV lower for 3 of them, by up to 0.3 eV (16%). It moved their changes of work function, which depend strongly on the packing, by about 0.14 eV (12%) on average, and by up to 1.6 eV."], "members": [{"member": "O–H* + R–Si(OH)₃ → O–Si(OH)₂R* + H₂O", "rev-vdW-DF2": -0.74, "r²SCAN+rVV10": -0.87, "optB88-vdW": -1.08, "BEEF-vdW": -0.43}, {"member": "O–H* + R–SiMe₂(NMe₂) → O–SiMe₂R* + HNMe₂", "rev-vdW-DF2": -0.68, "r²SCAN+rVV10": -0.79, "optB88-vdW": -1.04, "BEEF-vdW": -0.43}], "agreement": {"margin": 0.1, "all methods": {"on_each_member's_sign": {"agree": 2, "disagree": 0}, "on_each_pair's_order": {"agree": 0, "disagree": 0, "too_close_to_tell": 1}}, "r²SCAN+rVV10 against rev-vdW-DF2": {"on_each_member's_sign": {"agree": 2, "disagree": 0}, "on_each_pair's_order": {"agree": 0, "disagree": 0, "too_close_to_tell": 1}, "mean_difference": -0.12, "mean_absolute_difference_as_percent_of_the_mean_size": 16.9, "mean_absolute_difference_in_changes_between_members_as_percent_of_their_mean_size": null}, "optB88-vdW against rev-vdW-DF2": {"on_each_member's_sign": {"agree": 2, "disagree": 0}, "on_each_pair's_order": {"agree": 0, "disagree": 0, "too_close_to_tell": 1}, "mean_difference": -0.35, "mean_absolute_difference_as_percent_of_the_mean_size": 49.3, "mean_absolute_difference_in_changes_between_members_as_percent_of_their_mean_size": null}, "BEEF-vdW against rev-vdW-DF2": {"on_each_member's_sign": {"agree": 2, "disagree": 0}, "on_each_pair's_order": {"agree": 0, "disagree": 0, "too_close_to_tell": 1}, "mean_difference": 0.28, "mean_absolute_difference_as_percent_of_the_mean_size": 39.4, "mean_absolute_difference_in_changes_between_members_as_percent_of_their_mean_size": null}}}, {"quantity": "the change of work function, in eV", "methods_and_checks": ["Plane-wave PAW DFT in VASP 6.6.1, at 0 K with no vibrations. rev-vdW-DF2 relaxed the structures, and r²SCAN+rVV10, optB88-vdW and BEEF-vdW are single points on those. These calculations missed our marks against measured monolayers, as their changes of work function are off by 69 to 87%, mostly too negative, and their energies are unchecked. A second, harder search of 55 random layers found a packing over 0.1 eV lower for 3 of them, by up to 0.3 eV (16%). It moved their changes of work function, which depend strongly on the packing, by about 0.14 eV (12%) on average, and by up to 1.6 eV."], "members": [{"member": "O–H* + R–Si(OH)₃ → O–Si(OH)₂R* + H₂O", "rev-vdW-DF2": 0.86, "r²SCAN+rVV10": 0.91, "optB88-vdW": 0.86, "BEEF-vdW": 0.89}, {"member": "O–H* + R–SiMe₂(NMe₂) → O–SiMe₂R* + HNMe₂", "rev-vdW-DF2": 1.19, "r²SCAN+rVV10": 1.26, "optB88-vdW": 1.2, "BEEF-vdW": 1.24}], "agreement": {"margin": 0.3, "all methods": {"on_each_member's_sign": {"agree": 2, "disagree": 0}, "on_each_pair's_order": {"agree": 1, "disagree": 0}}, "r²SCAN+rVV10 against rev-vdW-DF2": {"on_each_member's_sign": {"agree": 2, "disagree": 0}, "on_each_pair's_order": {"agree": 1, "disagree": 0}, "mean_difference": 0.06, "mean_absolute_difference_as_percent_of_the_mean_size": 5.9, "mean_absolute_difference_in_changes_between_members_as_percent_of_their_mean_size": 6.1}, "optB88-vdW against rev-vdW-DF2": {"on_each_member's_sign": {"agree": 2, "disagree": 0}, "on_each_pair's_order": {"agree": 1, "disagree": 0}, "mean_difference": 0.005, "mean_absolute_difference_as_percent_of_the_mean_size": 0.5, "mean_absolute_difference_in_changes_between_members_as_percent_of_their_mean_size": 3.0}, "BEEF-vdW against rev-vdW-DF2": {"on_each_member's_sign": {"agree": 2, "disagree": 0}, "on_each_pair's_order": {"agree": 1, "disagree": 0}, "mean_difference": 0.04, "mean_absolute_difference_as_percent_of_the_mean_size": 3.9, "mean_absolute_difference_in_changes_between_members_as_percent_of_their_mean_size": 6.1}}}]}